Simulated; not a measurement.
{"material": "Fd-3m SrPd₂(111) on P-3m1 HfSe₂(0001)", "family": "metals on semiconductors and insulators", "design": {"substrate": "HfSe2", "film": "SrPd2", "fit": 1}, "method": "One abrupt interface between two stoichiometric slabs in vacuum, at 0 K, with the film strained to the substrate. Indices are on the axes of each space group's standard setting. Each crystal was relaxed beforehand in r²SCAN+rVV10 in VASP. The learned potential PET-MAD ranked its faces and endings, and with D3 chose the arrangement, and but for magnetic metals and some other magnets set the film's thinning and inner displacements and each slab's far face, which DFT holds as they are. r²SCAN+rVV10 in our DFT code (PAW, 480 eV, dipole correction) relaxed up to 6 Å on each side of the interface, and the same atoms of each slab alone, for up to three pairs of endings. The values are those of the pair with the highest work of separation less the cost of its two cuts, which is the potential's less what the bare slabs gain in DFT. Band edges are those of the unstrained bulk crystals in HSE06, plus any spin–orbit shift from r²SCAN in VASP, lined up by the atoms' potentials in each slab's middle, and followed to the interface along any field there.", "check_against_measurements": {"summary": "The barriers were compared with published measurements on 249 pairs, whatever face was measured and with a pair's two barriers related by its measured gap, and were 0.45 eV off for electrons and 0.53 for holes (root mean square), with the largest misses on wide gaps. Their differences between two substrates under one metal beat predicting none, though for electrons only narrowly without the gaps of over 5 eV, but those between two metals on one substrate didn't: they were 0.44 eV off against 0.38, though 70% of those measured at 0.2 eV or more had the right sign. The works were compared with those of 62 pairs, mostly from liquid drops on ceramics or glass and then raised by 28% (the median by which the solid metals' calculated surface energies exceed their liquids' measured surface tensions), and were 0.76 J/m² too high on average, most of all on nitrides, SiC and diamond, and their differences were worse than predicting none (1.04 against 0.54 J/m²). The dipole is unchecked. Where two metals' barriers were calculated to differ by 0.65 eV or more, the measured difference was typically a third of that, so a ranking of metals is the calculation's, and may not hold in real contacts. The 25 electron barriers that were calculated at 0.6 eV or less, with 1.5 eV or more for holes, were 0.5 eV too low on average. About a fifth of the library was added after this comparison: most of its magnets, ordered alloys and semimetals, every crystal of over 24 atoms, and those with Pr, Nd or a noble gas. Eleven electron barriers with those metals, seven of them Cr's, were then 0.77 eV off, or 0.43 without Cr on BN, which was 2.2 eV too low. Three more were stopped unfinished.", "properties": {"electron barrier": {"bar": "missed, with an error in a change of substrate of 0.63 eV, against a bar of 0.40 and 1.31 for predicting no change", "least_change_taken_as_resolved": "0.65 eV"}, "hole barrier": {"bar": "missed, with an error in a change of substrate of 0.80 eV, against a bar of 0.40 and 1.71 for predicting no change", "least_change_taken_as_resolved": "0.8 eV"}}, "failed": {"a barrier's change between two metals on one substrate": "an error of 0.44 eV, against a bar of 0.40 and 0.38 for predicting no change", "work of separation": "an error in a change of 1.04 J/m², against a bar of 0.45 and 0.54 for predicting no change"}}, "known_limit": "Against measurements of liquid metals on crystals with a gap, this method's works of separation did worse than predicting no change. They are those of ideal, clean faces, and can be many times the measured ones, above all on diamond, SiC and nitrides.", "warnings": ["Nothing tests how far the two crystals would react in time, or whether this interface could be grown. Other faces, endings or oxygen contents can give very different values."], "caution": "Some of these results are doubtful; see the notes after them.", "substrate": {"formula": "HfSe2", "space_group": "P-3m1", "lattice_lengths_A": [3.755, 3.755, 6.19], "face": "(0001)", "cells_in_the_ending": 1, "outer_planes_before_relaxing": "Se, Hf at 1.6 Å", "on_the_relaxed_bare_face": "each element's outermost atom lies at a depth of 0.0 Å for Se and 1.6 Å for Hf", "hse06_gap_eV": 1.0, "r2scan_rvv10_gap_without_spin_orbit_coupling_eV": 0.78, "spin_orbit_coupling_included": true, "bare_ionisation_energy_eV": 5.86, "bare_electron_affinity_eV": 4.86}, "film": {"formula": "SrPd2", "space_group": "Fd-3m", "lattice_lengths_A": [7.834, 7.834, 7.834], "face": "(111)", "cells_in_the_ending": 1, "outer_planes_before_relaxing": "Pd, Sr at 0.6 Å, Pd₃ at 2.3 Å", "on_the_relaxed_bare_face": "each element's outermost atom lies at a depth of 0.0 Å for Pd and 0.3 Å for Sr", "note": "The lattice lengths are the unstrained crystal's, and the bare levels the strained film's.", "bare_work_function_eV": 2.84}, "fit": "4 cells of SrPd₂(111) on 9 of HfSe₂(0001), with [1-10] along [11-20], in 109.9 Å² and 180 atoms; the film is strained by +1.7% and +1.7% in the plane and −1.3% along its normal", "values": {"electron_barrier_eV": 0.17, "hole_barrier_eV": 0.83, "work_of_separation_J_per_m2": 1.24, "shortest_distance_across_A": 2.41, "interface_dipole_eV": -2.19}, "standard_errors": {"electron_barrier_eV": 0.2, "hole_barrier_eV": 0.2, "interface_dipole_eV": 0.2}, "definitions": {"electron_barrier_eV": "The substrate's conduction edge less the Fermi level.", "hole_barrier_eV": "The Fermi level less the substrate's valence edge.", "work_of_separation_J_per_m2": "The energy to part the interface into two relaxed slabs, with the film still strained.", "shortest_distance_across_A": "The shortest distance between an atom of the substrate and one of the film.", "interface_dipole_eV": "How far joining raises the film's levels against the substrate's, from where a common vacuum level puts them.", "standard_errors": "Rough allowances for tied endings, a field in a slab, charge in r²SCAN's bands or a semimetal's gap on the k-mesh. They aren't statistical, and leave out the method's own error."}, "search": ["the learned potential PET-MAD, with D3's dispersion, relaxed 32 placings of 2 pairs of endings, and has a work of separation of 1.29 J/m² for this one", "HfSe₂ ends, before relaxing and in one cell of its face, in Se, Hf at 1.6 Å", "SrPd₂ ends, before relaxing and in one cell of its face, in Pd, Sr at 0.6 Å, Pd₃ at 2.3 Å"], "other_endings": ["in the same DFT with SrPd₂ ending in Sr, Pd₃ at 1.7 Å, which ranks 0.21 J/m² behind: electron barrier 0.16 eV, hole barrier 0.84 eV, dipole −3.03 eV and work of separation 1.04 J/m², with a bare work function of 1.99 eV for SrPd₂ and Sr–Se nearest across (its joined cell's furthest atom, of Sr, moved 0.56 Å; less sure, for charge in r²SCAN's own bands)"], "bonding": "shortest distance across 2.41 Å (Pd–Se, the film's atom first); contacts within 1.17 times their covalent radii and 0.7 Å of both atoms' shortest: Pd–Se 4.6 per nm² at 2.41–3.03 Å, Sr–Se 5.5 per nm² at 2.91–3.43 Å", "structure": {"cell_A": [[11.264, 0.0, 0.0], [-5.632, 9.755, 0.0], [0.0, 0.0, 50.4]], "symbols": "Se Hf Se Se Hf Se Se Hf Se Se Hf Se Se Hf Se Se Hf Se Se Hf Se Se Hf Se Se Hf Se Se Hf Se Se Hf Se Se Hf Se Se Hf Se Se Hf Se Se Hf Se Se Hf Se Se Hf Se Se Hf Se Se Hf Se Se Hf Se Se Hf Se Se Hf Se Se Hf Se Se Hf Se Se Hf Se Se Hf Se Se Hf Se Se Hf Se Se Hf Se Se Hf Se Se Hf Se Se Hf Se Se Hf Se Se Hf Se Se Hf Se Se Hf Se Sr Pd Pd Pd Sr Pd Sr Pd Pd Pd Sr Pd Sr Pd Pd Pd Sr Pd Sr Pd Pd Pd Sr Pd Sr Pd Pd Pd Sr Pd Sr Pd Pd Pd Sr Pd Sr Pd Pd Pd Sr Pd Sr Pd Pd Pd Sr Pd Sr Pd Pd Pd Sr Pd Sr Pd Pd Pd Sr Pd Sr Pd Pd Pd Sr Pd Sr Pd Pd Pd Sr Pd", "substrate_atoms": 108, "positions_from_the_learned_potential_A": [[1.87, 1.08, 7.0], [5.63, 9.75, 8.56], [-0.0, 2.17, 10.11], [1.88, 1.08, 13.21], [0.0, 0.0, 14.77], [-0.0, 2.17, 16.32], [1.88, 1.08, 19.4], [0.0, 0.0, 20.96], [-0.0, 2.17, 22.51], [1.9, 1.12, 25.58], [0.01, 0.06, 27.05], [-0.0, 2.11, 28.85], [-0.0, 4.33, 7.0], [9.38, 3.25, 8.56], [-1.88, 5.42, 10.11], [-0.0, 4.34, 13.21], [-1.88, 3.25, 14.77], [-1.88, 5.42, 16.32], [-0.0, 4.34, 19.4], [-1.88, 3.25, 20.96], [-1.88, 5.42, 22.51], [-0.04, 4.32, 25.66], [-1.88, 3.26, 27.27], [-1.9, 5.47, 28.85], [-1.88, 7.59, 7.0], [7.51, 6.5, 8.56], [-3.76, 8.67, 10.11], [-1.88, 7.59, 13.21], [-3.75, 6.5, 14.77], [-3.75, 8.67, 16.32], [-1.88, 7.59, 19.4], [-3.75, 6.5, 20.96], [-3.75, 8.67, 22.51], [-1.86, 7.58, 25.58], [-3.71, 6.49, 27.1], [-3.83, 8.66, 28.7], [5.63, 1.08, 7.0], [-1.88, 9.75, 8.56], [3.75, 2.17, 10.11], [5.63, 1.08, 13.21], [3.75, 0.0, 14.77], [3.75, 2.17, 16.32], [5.63, 1.08, 19.4], [3.75, 0.0, 20.96], [3.75, 2.17, 22.51], [5.6, 1.09, 25.56], [-1.89, 9.74, 27.11], [3.78, 2.15, 28.7], [3.75, 4.33, 7.0], [1.87, 3.25, 8.56], [1.88, 5.42, 10.11], [3.75, 4.34, 13.21], [1.88, 3.25, 14.77], [1.88, 5.42, 16.32], [3.75, 4.34, 19.4], [1.88, 3.25, 20.96], [1.88, 5.42, 22.51], [3.73, 4.24, 25.55], [1.83, 3.25, 27.18], [1.98, 5.5, 28.68], [1.87, 7.59, 7.0], [-0.0, 6.5, 8.56], [-0.0, 8.67, 10.11], [1.88, 7.59, 13.21], [-0.0, 6.5, 14.77], [-0.0, 8.67, 16.32], [1.88, 7.59, 19.4], [-0.0, 6.5, 20.96], [-0.0, 8.67, 22.51], [1.78, 7.61, 25.54], [-0.04, 6.48, 27.17], [0.02, 8.7, 28.72], [9.38, 1.08, 7.0], [1.87, 9.75, 8.56], [7.51, 2.17, 10.11], [9.39, 1.08, 13.21], [7.51, 0.0, 14.77], [7.51, 2.17, 16.32], [9.39, 1.08, 19.4], [7.51, 0.0, 20.96], [7.51, 2.17, 22.51], [9.38, 1.17, 25.6], [7.49, 0.05, 27.05], [7.46, 2.13, 28.82], [7.51, 4.33, 7.0], [5.63, 3.25, 8.56], [5.63, 5.42, 10.11], [7.51, 4.34, 13.21], [5.63, 3.25, 14.77], [5.63, 5.42, 16.32], [7.51, 4.34, 19.4], [5.63, 3.25, 20.96], [5.63, 5.42, 22.51], [7.56, 4.31, 25.62], [5.66, 3.25, 27.1], [5.55, 5.51, 28.59], [5.63, 7.59, 7.0], [3.75, 6.5, 8.56], [3.75, 8.67, 10.11], [5.63, 7.59, 13.21], [3.75, 6.5, 14.77], [3.75, 8.67, 16.32], [5.63, 7.59, 19.4], [3.75, 6.5, 20.96], [3.75, 8.67, 22.51], [5.69, 7.62, 25.53], [3.73, 6.49, 26.89], [3.76, 8.61, 28.5], [0.63, 1.21, 43.4], [2.03, 8.51, 41.82], [9.08, 1.22, 41.82], [4.87, 8.52, 41.82], [0.63, 1.21, 40.08], [3.45, 9.33, 39.61], [9.08, 2.83, 39.06], [10.49, 0.39, 37.38], [0.63, 2.83, 37.38], [7.67, 0.39, 37.38], [9.08, 2.84, 35.67], [0.62, 1.19, 35.18], [3.46, 9.33, 34.63], [2.02, 2.03, 33.03], [-4.98, 9.34, 32.99], [-0.77, 2.03, 32.97], [3.42, 9.4, 31.27], [0.66, 7.7, 30.87], [6.27, 1.21, 43.4], [-3.6, 8.51, 41.82], [3.45, 1.22, 41.82], [-0.76, 8.52, 41.82], [6.26, 1.21, 40.08], [-2.18, 9.33, 39.61], [3.45, 2.83, 39.06], [4.86, 0.39, 37.38], [6.27, 2.83, 37.38], [2.04, 0.39, 37.38], [3.45, 2.82, 35.7], [6.28, 1.2, 35.19], [-2.19, 9.32, 34.55], [7.68, 2.01, 32.99], [0.63, 9.34, 33.02], [4.85, 2.03, 33.04], [-2.06, 9.46, 31.06], [6.34, 7.71, 30.83], [-2.18, 6.09, 43.4], [4.84, 3.64, 41.82], [6.26, 6.1, 41.82], [7.69, 3.64, 41.82], [-2.18, 6.08, 40.08], [6.27, 4.46, 39.61], [6.26, 7.71, 39.06], [7.68, 5.27, 37.38], [-2.18, 7.71, 37.38], [4.86, 5.27, 37.38], [6.28, 7.7, 35.67], [-2.19, 6.07, 35.18], [6.26, 4.47, 34.59], [-0.77, 6.87, 33.0], [-2.18, 4.44, 32.95], [-3.57, 6.87, 32.99], [6.33, 4.26, 31.15], [3.4, 2.91, 30.94], [3.45, 6.09, 43.4], [-0.79, 3.64, 41.82], [0.63, 6.1, 41.82], [2.05, 3.64, 41.82], [3.45, 6.08, 40.08], [0.63, 4.46, 39.61], [0.63, 7.71, 39.06], [2.04, 5.27, 37.38], [3.45, 7.71, 37.38], [-0.77, 5.27, 37.38], [0.62, 7.7, 35.69], [3.47, 6.11, 35.18], [0.64, 4.46, 34.56], [4.88, 6.89, 32.94], [3.44, 4.49, 33.03], [2.05, 6.88, 32.98], [0.46, 4.45, 31.06], [9.09, 2.73, 30.73]], "relaxed_positions_A": [[1.87, 1.08, 7.0], [5.63, 9.75, 8.56], [-0.0, 2.17, 10.11], [1.88, 1.08, 13.21], [0.0, 0.0, 14.77], [0.0, 2.17, 16.32], [1.88, 1.08, 19.4], [0.0, 0.0, 20.96], [0.0, 2.17, 22.51], [1.89, 1.1, 25.55], [-0.01, 0.04, 27.04], [-0.0, 2.11, 28.8], [-0.0, 4.33, 7.0], [9.38, 3.25, 8.56], [-1.88, 5.42, 10.11], [0.0, 4.34, 13.21], [-1.88, 3.25, 14.77], [-1.88, 5.42, 16.32], [0.0, 4.34, 19.4], [-1.88, 3.25, 20.96], [-1.88, 5.42, 22.51], [-0.06, 4.32, 25.63], [-1.9, 3.26, 27.26], [-1.91, 5.46, 28.83], [-1.88, 7.59, 7.0], [7.51, 6.5, 8.56], [-3.76, 8.67, 10.11], [-1.88, 7.59, 13.21], [-3.75, 6.5, 14.77], [-3.75, 8.67, 16.32], [-1.88, 7.59, 19.4], [-3.75, 6.5, 20.96], [-3.75, 8.67, 22.51], [-1.88, 7.58, 25.58], [-3.74, 6.5, 27.1], [-3.86, 8.65, 28.71], [5.63, 1.08, 7.0], [-1.88, 9.75, 8.56], [3.75, 2.17, 10.11], [5.63, 1.08, 13.21], [3.75, 0.0, 14.77], [3.75, 2.17, 16.32], [5.63, 1.08, 19.4], [3.75, 0.0, 20.96], [3.75, 2.17, 22.51], [5.58, 1.09, 25.56], [-1.91, 9.74, 27.12], [3.74, 2.17, 28.69], [3.75, 4.33, 7.0], [1.87, 3.25, 8.56], [1.88, 5.42, 10.11], [3.75, 4.34, 13.21], [1.88, 3.25, 14.77], [1.88, 5.42, 16.32], [3.75, 4.34, 19.4], [1.88, 3.25, 20.96], [1.88, 5.42, 22.51], [3.73, 4.25, 25.51], [1.83, 3.26, 27.13], [1.96, 5.48, 28.64], [1.87, 7.59, 7.0], [-0.0, 6.5, 8.56], [-0.0, 8.67, 10.11], [1.88, 7.59, 13.21], [0.0, 6.5, 14.77], [0.0, 8.67, 16.32], [1.88, 7.59, 19.4], [0.0, 6.5, 20.96], [0.0, 8.67, 22.51], [1.78, 7.61, 25.52], [-0.04, 6.5, 27.16], [0.01, 8.7, 28.73], [9.38, 1.08, 7.0], [1.87, 9.75, 8.56], [7.51, 2.17, 10.11], [9.39, 1.08, 13.21], [7.51, 0.0, 14.77], [7.51, 2.17, 16.32], [9.39, 1.08, 19.4], [7.51, 0.0, 20.96], [7.51, 2.17, 22.51], [9.36, 1.16, 25.59], [7.48, 0.03, 27.06], [7.46, 2.14, 28.81], [7.51, 4.33, 7.0], [5.63, 3.25, 8.56], [5.63, 5.42, 10.11], [7.51, 4.34, 13.21], [5.63, 3.25, 14.77], [5.63, 5.42, 16.32], [7.51, 4.34, 19.4], [5.63, 3.25, 20.96], [5.63, 5.42, 22.51], [7.54, 4.31, 25.61], [5.63, 3.26, 27.1], [5.52, 5.5, 28.59], [5.63, 7.59, 7.0], [3.75, 6.5, 8.56], [3.75, 8.67, 10.11], [5.63, 7.59, 13.21], [3.75, 6.5, 14.77], [3.75, 8.67, 16.32], [5.63, 7.59, 19.4], [3.75, 6.5, 20.96], [3.75, 8.67, 22.51], [5.68, 7.6, 25.51], [3.72, 6.48, 26.88], [3.74, 8.59, 28.51], [0.65, 1.2, 43.47], [2.04, 8.51, 41.89], [9.1, 1.22, 41.89], [4.89, 8.51, 41.89], [0.65, 1.2, 40.15], [3.47, 9.33, 39.68], [9.1, 2.82, 39.13], [10.51, 0.38, 37.45], [0.65, 2.83, 37.45], [7.69, 0.39, 37.45], [9.1, 2.84, 35.71], [0.63, 1.19, 35.25], [3.47, 9.32, 34.66], [2.03, 2.02, 33.08], [-4.97, 9.36, 33.03], [-0.75, 2.02, 33.0], [3.42, 9.41, 31.28], [0.62, 7.75, 30.92], [6.28, 1.2, 43.47], [-3.59, 8.51, 41.89], [3.47, 1.22, 41.89], [-0.75, 8.51, 41.89], [6.28, 1.2, 40.15], [-2.16, 9.33, 39.68], [3.46, 2.82, 39.13], [4.88, 0.38, 37.45], [6.28, 2.83, 37.45], [2.06, 0.39, 37.45], [3.46, 2.83, 35.74], [6.3, 1.2, 35.27], [-2.17, 9.32, 34.61], [7.67, 2.01, 33.04], [0.64, 9.35, 33.07], [4.88, 2.02, 33.09], [-2.08, 9.45, 31.11], [6.38, 7.75, 30.89], [-2.16, 6.08, 43.47], [4.86, 3.63, 41.89], [6.28, 6.1, 41.89], [7.7, 3.63, 41.89], [-2.17, 6.08, 40.15], [6.28, 4.45, 39.68], [6.28, 7.7, 39.13], [7.69, 5.26, 37.45], [-2.16, 7.71, 37.45], [4.87, 5.27, 37.45], [6.29, 7.7, 35.71], [-2.17, 6.06, 35.25], [6.28, 4.47, 34.62], [-0.77, 6.87, 33.04], [-2.16, 4.45, 32.99], [-3.55, 6.87, 33.03], [6.35, 4.3, 31.17], [3.46, 2.84, 30.99], [3.47, 6.08, 43.47], [-0.77, 3.63, 41.89], [0.65, 6.1, 41.89], [2.07, 3.63, 41.89], [3.47, 6.08, 40.15], [0.65, 4.45, 39.68], [0.65, 7.7, 39.13], [2.06, 5.26, 37.45], [3.47, 7.71, 37.45], [-0.76, 5.27, 37.45], [0.64, 7.69, 35.72], [3.48, 6.1, 35.25], [0.66, 4.46, 34.58], [4.87, 6.89, 32.98], [3.46, 4.49, 33.06], [2.07, 6.89, 33.02], [0.48, 4.42, 31.05], [9.05, 2.73, 30.78]], "largest_force_eV_per_A": 0.016}, "notes_on_the_results": {"warnings": ["The Fermi level has reached r²SCAN's own conduction band, whose carriers hold it back, so the barriers are less sure. The edges are read just behind the relaxed atoms."]}, "run_times": ["structure search with the learned potential PET-MAD and D3 (180 atoms): 214 s on 16 vCPUs (AMD EPYC).", "r²SCAN+rVV10 potentials and edges of a bulk crystal in our DFT code (3 atoms): 3 s on 16 vCPUs (AMD EPYC).", "HSE06 band edges of a bulk crystal in our DFT code (3 atoms): 6 s on 16 vCPUs (AMD EPYC).", "r²SCAN+rVV10 relaxation of a slab in our DFT code, 3 runs (72 to 180 atoms): 392 to 20,109 s each on 16 vCPUs (Intel Xeon).", "r²SCAN+rVV10 single point of a slab in our DFT code (180 atoms): 9,404 s on 60 vCPUs (Intel Xeon).", "r²SCAN+rVV10 relaxation of a slab in our DFT code, 2 runs (108 to 180 atoms): 102 to 744 s each on 16 vCPUs (Intel Xeon).", "r²SCAN+rVV10 single point of a slab in our DFT code (108 atoms): 582 s on 16 vCPUs (Intel Xeon).", "r²SCAN+rVV10 single point of a slab in our DFT code, 2 runs (72 atoms): 553 to 679 s each on 16 vCPUs (Intel Xeon).", "r²SCAN+rVV10 single point of a slab in our DFT code (180 atoms): 712 s on 60 vCPUs (Intel Xeon)."]}